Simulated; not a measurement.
{"formula": "Sc6Rh5Al7", "space_group": "P6_3/mcm", "property": "Bader charges", "method": {"name": "r²SCAN, with Bader's analysis of the density", "program": "our DFT code", "known_error": "In our tests on over 100 crystals, our DFT code's and VASP's mean charges of an element differed by 0.01 e in the median, and by about 0.3 e at most, in perchlorates, where our DFT code's match a calculation with all the electrons."}, "notes": ["Sites are numbered by element in the order of the structure's list, and are given only where an element's atoms differ by 0.05 e or more.", "A Bader charge is not an oxidation state: in a salt it's usually smaller, and in an alloy it also counts how the atoms share the space.", "Our own script averages the atoms' charges, and gives any maximum of the density on a bond between two like atoms of a non-metal or metalloid to those atoms.", "Electrons between the atoms, as in an electride, count as an atom's unless the density has a maximum there."], "structure": {"cell": {"a": 9.162, "c": 8.233}, "sites": [["Sc", "12k", 0.326, 0, 0.0583], ["Rh", "4d", "1/3", "2/3", 0], ["Rh", "6g", 0.8237, 0, 0.25], ["Al", "2b", 0, 0, 0], ["Al", "12j", 0.1666, 0.6701, 0.25]], "relaxed_in": "r²SCAN", "starting_structure": "a guess, made by putting other elements into another crystal's structure, and relaxing or resizing it with learned potentials"}, "values": {"mean_charges_e": {"Sc": 1.52, "Rh": -3.29, "Al": 1.04}, "charges_of_unlike_sites_e": {"Rh1": -3.91, "Rh2": -2.87, "Al1": 1.18, "Al2": 1.02}, "mean_basin_volumes_Å3": {"Sc": 11.5, "Rh": 30.6, "Al": 11.0}}, "ground_state": {"method": "r²SCAN", "program": "our DFT code", "energy_above_hull_meV_per_atom": 0, "magnetic_order": "none"}, "run_times": {"this_property": ["Our DFT code, r²SCAN single point with Bader charges (36 atoms, 6×6×6 k-mesh): 34 s on 16 vCPUs (AMD EPYC)."]}}